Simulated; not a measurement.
{"material": "R-3m SrCN₂(01-12) on P6₃/mmc SrCuAs(10-10)", "family": "junctions of semiconductors and insulators", "design": {"substrate": "SrCuAs", "film": "SrCN2", "fit": 1}, "method": "One abrupt interface between two stoichiometric slabs in vacuum, at 0 K, with the film strained to the substrate. Indices are on the axes of each space group's standard setting. Each crystal was relaxed beforehand in r²SCAN+rVV10 in VASP. The learned potential PET-MAD ranked its faces and endings, and with D3 chose the arrangement, and but for magnetic metals and some other magnets set the film's thinning and inner displacements and each slab's far face, which DFT holds as they are. r²SCAN+rVV10 in our DFT code (PAW, 480 eV, dipole correction) relaxed up to 6 Å on each side of the interface, and the same atoms of each slab alone, for up to three pairs of endings. The values are those of the pair with the highest work of separation less the cost of its two cuts, which is the potential's less what the bare slabs gain in DFT. Band edges are those of the unstrained bulk crystals in HSE06, plus any spin–orbit shift from r²SCAN in VASP, lined up by the atoms' potentials in each slab's middle, and followed to the interface along any field there.", "check_against_measurements": {"summary": "The valence offsets were compared with published measurements on 103 pairs, whatever face was measured, and the conduction offsets on 40, many of them derived from measured gaps. They were 0.91 and 0.93 eV off (root mean square). Half of the valence offsets were within 0.38 eV, but 19 missed by over 1 eV, and the worst by 3.9 eV. Sorted afterwards, those with a face that is said to be made neutral by a partly filled plane, or with a warning of a field, did no better than predicting no change, and those with a gap of over 6 eV were about 1.2 eV off. The work and the dipole are unchecked. About a fifth of the library was added after this comparison: most of its magnets, ordered alloys and semimetals, every crystal of over 24 atoms, and those with Pr, Nd or a noble gas.", "properties": {"valence offset": {"bar": "missed, with a mean error in a change of 0.92 eV, against a bar of 0.35 and 1.76 for predicting no change", "least_change_taken_as_resolved": "0.95 eV"}, "conduction offset": {"bar": "missed, with a mean error in a change of 0.70 eV, against a bar of 0.35 and 1.42 for predicting no change", "least_change_taken_as_resolved": "0.95 eV"}}}, "known_limit": "Our DFT code often warns that a k-mesh, which is shifted off Γ, lacks the crystal's symmetry. For 107 bulk crystals with that warning, the HSE06 gaps were within 0.1 eV of VASP's. Its effect on the slabs is untested.", "warnings": ["Nothing tests how far the two crystals would react in time, or whether this interface could be grown. Other faces, endings or oxygen contents can give very different values."], "substrate": {"formula": "SrCuAs", "space_group": "P6_3/mmc", "lattice_lengths_A": [4.242, 4.242, 8.512], "face": "(10-10)", "cells_in_the_ending": 1, "outer_planes_before_relaxing": "Cu, As at 1.2 Å, Sr₂ at 2.4 Å", "on_the_relaxed_bare_face": "each element's outermost atom lies at a depth of 0.0 Å for Cu, 0.8 Å for As and 2.1 Å for Sr", "hse06_gap_eV": 0.52, "r2scan_rvv10_gap_without_spin_orbit_coupling_eV": 0.11, "spin_orbit_coupling_included": true, "bare_ionisation_energy_eV": 3.52, "bare_electron_affinity_eV": 2.99}, "film": {"formula": "SrCN2", "space_group": "R-3m", "lattice_lengths_A": [3.952, 3.952, 15.122], "face": "(01-12)", "cells_in_the_ending": 1, "outer_planes_before_relaxing": "N, SrC at 0.5 Å, N at 1.0 Å", "on_the_relaxed_bare_face": "each element's outermost atom lies at a depth of 0.0 Å for N, 0.3 Å for C and 0.3 Å for Sr", "note": "The lattice lengths are the unstrained crystal's, and the bare levels the strained film's.", "hse06_gap_eV": 4.41, "r2scan_rvv10_gap_without_spin_orbit_coupling_eV": 3.46, "spin_orbit_coupling_included": true, "bare_ionisation_energy_eV": 5.07, "bare_electron_affinity_eV": 0.66}, "fit": "5 cells of SrCN₂(01-12) on 3 of SrCuAs(10-10), with [4-3-11] along [1-21-3], in 108.3 Å² and 228 atoms; the film is strained by +3.1% and −3.9% in the plane and −0.4% along its normal", "values": {"valence_offset_eV": -2.6, "conduction_offset_eV": 1.28, "work_of_separation_J_per_m2": 0.51, "shortest_distance_across_A": 2.04, "interface_dipole_eV": -1.05, "alignment": "straddling (type I), with the lower conduction edge in SrCuAs and the higher valence edge in SrCuAs"}, "standard_errors": {}, "definitions": {"valence_offset_eV": "The film's valence edge less the substrate's.", "conduction_offset_eV": "The film's conduction edge less the substrate's.", "work_of_separation_J_per_m2": "The energy to part the interface into two relaxed slabs, with the film still strained.", "shortest_distance_across_A": "The shortest distance between an atom of the substrate and one of the film.", "interface_dipole_eV": "How far joining raises the film's levels against the substrate's, from where a common vacuum level puts them."}, "search": ["the learned potential PET-MAD, with D3's dispersion, relaxed 32 placings, and has a work of separation of 0.65 J/m² for this one", "SrCuAs ends, before relaxing and in one cell of its face, in Cu, As at 1.2 Å, Sr₂ at 2.4 Å", "SrCN₂ ends, before relaxing and in one cell of its face, in N, SrC at 0.5 Å, N at 1.0 Å"], "other_endings": [], "bonding": "shortest distance across 2.04 Å (N–Cu, the film's atom first); contacts within 1.17 times their covalent radii and 0.7 Å of both atoms' shortest: N–Cu 2.8 per nm² at 2.04–2.18 Å, Sr–As 1.8 per nm² at 3.24–3.47 Å", "structure": {"cell_A": [[4.242, 8.512, 0.0], [-8.484, 8.512, 0.0], [0.0, 0.0, 53.76]], "symbols": "Cu As Sr Sr Cu As Cu As Sr Sr Cu As Cu As Sr Sr Cu As Cu As Sr Sr Cu As Cu As Sr Sr Cu As Cu As Sr Sr As Cu Cu As Sr Sr Cu As Cu As Sr Sr Cu As Cu As Sr Sr Cu As Cu As Sr Sr Cu As Cu As Sr Sr Cu As Cu As Sr Sr As Cu Cu As Sr Sr Cu As Cu As Sr Sr Cu As Cu As Sr Sr Cu As Cu As Sr Sr Cu As Cu As Sr Sr Cu As Cu As Sr Sr As Cu N Sr C N N Sr C N N Sr C N N Sr C N N Sr C N N Sr C N N Sr C N N Sr C N N Sr C N N Sr C N N Sr C N N Sr C N N Sr C N N Sr C N N Sr C N N Sr C N N Sr C N N Sr C N N Sr C N N Sr C N N Sr C N N Sr C N N Sr C N N Sr C N N Sr C N N Sr C N N Sr C N N Sr C N N Sr C N N Sr C N", "substrate_atoms": 108, "positions_from_the_learned_potential_A": [[-2.12, 14.9, 6.6], [-4.24, 14.89, 7.44], [-2.12, 8.54, 8.71], [-2.12, 12.74, 8.7], [-4.24, 6.38, 9.88], [0.0, 10.64, 9.83], [-2.12, 10.64, 11.1], [-2.12, 14.9, 11.09], [-4.24, 8.51, 12.32], [-4.24, 12.77, 12.32], [-2.12, 14.9, 13.54], [-2.12, 10.64, 13.54], [-4.24, 10.64, 14.77], [-4.24, 14.9, 14.77], [-2.12, 8.51, 15.99], [-2.12, 12.77, 15.99], [-4.24, 6.38, 17.21], [-0.0, 10.64, 17.21], [-2.12, 10.64, 18.44], [-6.36, 6.38, 18.44], [-4.24, 8.51, 19.66], [-4.24, 12.77, 19.66], [-2.12, 14.9, 20.89], [-2.12, 10.64, 20.89], [-4.24, 10.64, 22.11], [-4.24, 14.9, 22.11], [-2.12, 8.5, 23.34], [-2.11, 12.78, 23.33], [-4.24, 6.4, 24.59], [-0.01, 10.64, 24.55], [-2.11, 10.65, 25.78], [-6.36, 6.4, 25.81], [-4.21, 8.54, 27.05], [-4.26, 12.8, 26.91], [-2.15, 10.68, 28.19], [-4.32, 11.0, 29.17], [2.12, 6.38, 6.6], [-0.0, 6.38, 7.44], [-6.36, 8.54, 8.71], [-6.36, 12.74, 8.7], [-4.24, 14.9, 9.88], [-4.24, 10.64, 9.83], [-6.36, 10.64, 11.1], [2.12, 6.38, 11.09], [-8.48, 8.51, 12.32], [0.0, 4.26, 12.32], [2.12, 6.38, 13.54], [-6.36, 10.64, 13.54], [0.0, 2.13, 14.77], [0.0, 6.38, 14.77], [-6.36, 8.51, 15.99], [-6.36, 12.77, 15.99], [-4.24, 14.9, 17.21], [-4.24, 10.64, 17.21], [-6.36, 10.64, 18.44], [2.12, 6.38, 18.44], [-8.48, 8.51, 19.66], [0.0, 4.26, 19.66], [2.12, 6.38, 20.89], [-6.36, 10.64, 20.89], [0.0, 2.13, 22.11], [0.0, 6.38, 22.11], [-6.35, 8.49, 23.32], [2.11, 4.27, 23.32], [-4.25, 14.91, 24.56], [-4.23, 10.64, 24.53], [-6.35, 10.6, 25.7], [2.1, 6.39, 25.82], [-0.02, 0.04, 26.87], [-0.0, 4.18, 26.94], [-6.38, 10.56, 28.09], [0.01, 1.94, 29.22], [-2.12, 6.38, 6.6], [-4.24, 6.38, 7.44], [2.12, 8.54, 8.71], [-2.12, 4.23, 8.7], [-0.0, 6.38, 9.88], [0.0, 2.13, 9.83], [-2.12, 2.13, 11.1], [-2.12, 6.38, 11.09], [0.0, 8.51, 12.32], [-4.24, 4.26, 12.32], [-2.12, 6.38, 13.54], [2.12, 10.64, 13.54], [0.0, 10.64, 14.77], [-4.24, 6.38, 14.77], [2.12, 8.51, 15.99], [-2.12, 4.26, 15.99], [-0.0, 6.38, 17.21], [-0.0, 2.13, 17.21], [-2.12, 2.13, 18.44], [-2.12, 6.38, 18.44], [0.0, 8.51, 19.66], [-4.24, 4.26, 19.66], [-2.12, 6.38, 20.89], [2.12, 10.64, 20.89], [0.0, 10.64, 22.11], [-4.24, 6.38, 22.11], [2.1, 8.5, 23.33], [-2.13, 4.28, 23.33], [-0.01, 6.39, 24.59], [-0.02, 2.13, 24.51], [2.09, 10.66, 25.77], [-2.12, 6.38, 25.82], [-0.02, 8.51, 27.09], [-4.26, 4.28, 27.03], [-2.13, 2.17, 28.19], [-0.02, 10.67, 29.29], [2.86, 9.38, 47.16], [-0.41, 3.16, 46.81], [-5.95, 10.02, 46.86], [-5.42, 8.95, 46.53], [-0.41, 3.16, 44.23], [0.52, 5.55, 43.85], [0.09, 2.14, 43.79], [-7.88, 9.62, 43.35], [-2.8, 3.71, 41.21], [-7.85, 9.49, 40.72], [1.06, 4.39, 40.72], [1.52, 3.36, 40.22], [-7.69, 9.27, 38.11], [-6.8, 11.65, 37.61], [-1.29, 4.84, 37.61], [-0.82, 3.81, 37.11], [2.56, 9.83, 34.94], [-0.77, 3.72, 34.57], [-6.28, 10.51, 34.5], [-5.77, 9.5, 34.02], [-0.73, 3.73, 31.93], [-5.77, 9.43, 31.47], [-0.26, 2.67, 31.57], [0.22, 1.6, 31.21], [-3.93, 5.97, 47.16], [-2.96, 8.27, 46.81], [-0.01, 6.62, 46.86], [0.52, 5.55, 46.53], [-2.96, 8.27, 44.23], [-2.03, 10.65, 43.85], [-2.45, 7.24, 43.79], [-1.95, 6.22, 43.35], [-5.34, 8.82, 41.21], [-1.91, 6.09, 40.72], [-1.49, 9.49, 40.72], [-1.02, 8.47, 40.22], [-1.75, 5.87, 38.11], [-0.86, 8.24, 37.61], [-3.83, 9.95, 37.61], [-3.37, 8.92, 37.11], [-4.21, 6.42, 34.94], [-3.3, 8.81, 34.48], [-0.32, 7.13, 34.54], [0.2, 6.09, 34.15], [-3.27, 8.78, 31.77], [0.14, 6.11, 31.63], [-2.74, 7.76, 31.31], [-2.2, 6.75, 30.86], [-6.47, 11.08, 47.16], [-5.5, 13.38, 46.81], [-2.56, 11.72, 46.86], [-2.03, 10.65, 46.53], [-5.51, 13.38, 44.23], [-4.58, 15.76, 43.85], [-5.0, 12.35, 43.79], [-4.49, 11.33, 43.35], [0.59, 5.41, 41.21], [-4.45, 11.2, 40.72], [-4.03, 14.6, 40.72], [-3.57, 13.57, 40.22], [-4.3, 10.97, 38.11], [-3.41, 13.35, 37.61], [2.11, 6.54, 37.61], [2.57, 5.51, 37.11], [-6.79, 11.52, 34.95], [2.66, 5.37, 34.53], [-2.84, 12.21, 34.5], [-2.32, 11.19, 34.05], [2.62, 5.32, 31.73], [-2.31, 11.2, 31.48], [-5.31, 12.81, 31.32], [-4.74, 11.8, 30.93], [-0.54, 7.67, 47.16], [0.44, 9.97, 46.81], [3.38, 8.32, 46.86], [-4.58, 15.76, 46.53], [0.43, 9.97, 44.23], [-2.88, 3.84, 43.85], [0.94, 8.95, 43.79], [1.45, 7.92, 43.35], [-1.95, 10.52, 41.21], [1.48, 7.79, 40.72], [-2.33, 2.68, 40.72], [2.37, 10.17, 40.22], [1.64, 7.57, 38.11], [2.53, 9.95, 37.61], [-0.44, 11.65, 37.61], [0.03, 10.62, 37.11], [-0.82, 8.18, 34.94], [0.12, 10.54, 34.52], [3.06, 8.79, 34.52], [3.56, 7.76, 34.08], [0.18, 10.56, 31.39], [3.59, 7.73, 31.56], [0.68, 9.42, 31.3], [1.18, 8.33, 31.22], [-3.08, 12.78, 47.16], [-6.35, 6.57, 46.81], [-3.4, 4.91, 46.86], [-2.88, 3.84, 46.53], [-6.35, 6.57, 44.23], [-5.42, 8.95, 43.85], [-1.6, 14.05, 43.79], [-1.1, 13.03, 43.35], [-4.5, 15.63, 41.21], [-1.06, 12.9, 40.72], [-4.88, 7.79, 40.72], [-4.41, 6.76, 40.22], [-0.9, 12.68, 38.11], [-4.26, 6.54, 37.61], [-7.22, 8.24, 37.61], [-6.76, 7.22, 37.11], [-3.36, 13.22, 34.94], [-6.67, 7.1, 34.5], [-3.72, 5.4, 34.46], [-3.22, 4.38, 33.98], [-6.71, 7.09, 31.78], [-3.16, 4.47, 31.41], [-1.9, 14.56, 31.41], [-1.34, 13.53, 31.07]], "relaxed_positions_A": [[-2.12, 14.9, 6.6], [-4.24, 14.89, 7.44], [-2.12, 8.54, 8.71], [-2.12, 12.74, 8.7], [-4.24, 6.38, 9.88], [0.0, 10.64, 9.83], [-2.12, 10.64, 11.1], [-2.12, 14.9, 11.09], [-4.24, 8.51, 12.32], [-4.24, 12.77, 12.32], [-2.12, 14.9, 13.54], [-2.12, 10.64, 13.54], [-4.24, 10.64, 14.77], [-4.24, 14.9, 14.77], [-2.12, 8.51, 15.99], [-2.12, 12.77, 15.99], [-4.24, 6.38, 17.21], [0.0, 10.64, 17.21], [-2.12, 10.64, 18.44], [-6.36, 6.38, 18.44], [-4.24, 8.51, 19.66], [-4.24, 12.77, 19.66], [-2.12, 14.9, 20.89], [-2.12, 10.64, 20.89], [-4.24, 10.64, 22.11], [-4.24, 14.9, 22.11], [-2.12, 8.5, 23.35], [-2.11, 12.78, 23.33], [-4.24, 6.39, 24.57], [-0.0, 10.64, 24.56], [-2.12, 10.65, 25.78], [-6.36, 6.4, 25.81], [-4.22, 8.54, 27.03], [-4.24, 12.8, 26.9], [-2.13, 10.66, 28.21], [-4.3, 10.97, 29.14], [2.12, 6.38, 6.6], [-0.0, 6.38, 7.44], [-6.36, 8.54, 8.71], [-6.36, 12.74, 8.7], [-4.24, 14.9, 9.88], [-4.24, 10.64, 9.83], [-6.36, 10.64, 11.1], [2.12, 6.38, 11.09], [-8.48, 8.51, 12.32], [0.0, 4.26, 12.32], [2.12, 6.38, 13.54], [-6.36, 10.64, 13.54], [0.0, 2.13, 14.77], [0.0, 6.38, 14.77], [-6.36, 8.51, 15.99], [-6.36, 12.77, 15.99], [-4.24, 14.9, 17.21], [-4.24, 10.64, 17.21], [-6.36, 10.64, 18.44], [2.12, 6.38, 18.44], [-8.48, 8.51, 19.66], [0.0, 4.26, 19.66], [2.12, 6.38, 20.89], [-6.36, 10.64, 20.89], [0.0, 2.13, 22.11], [0.0, 6.38, 22.11], [-6.35, 8.5, 23.33], [2.12, 4.26, 23.33], [-4.24, 14.9, 24.54], [-4.23, 10.64, 24.54], [-6.36, 10.61, 25.71], [2.11, 6.39, 25.82], [-0.01, 0.02, 26.89], [-0.0, 4.2, 26.97], [-6.38, 10.55, 28.12], [0.03, 1.94, 29.23], [-2.12, 6.38, 6.6], [-4.24, 6.38, 7.44], [2.12, 8.54, 8.71], [-2.12, 4.23, 8.7], [-0.0, 6.38, 9.88], [0.0, 2.13, 9.83], [-2.12, 2.13, 11.1], [-2.12, 6.38, 11.09], [0.0, 8.51, 12.32], [-4.24, 4.26, 12.32], [-2.12, 6.38, 13.54], [2.12, 10.64, 13.54], [0.0, 10.64, 14.77], [-4.24, 6.38, 14.77], [2.12, 8.51, 15.99], [-2.12, 4.26, 15.99], [0.0, 6.38, 17.21], [0.0, 2.13, 17.21], [-2.12, 2.13, 18.44], [-2.12, 6.38, 18.44], [0.0, 8.51, 19.66], [-4.24, 4.26, 19.66], [-2.12, 6.38, 20.89], [2.12, 10.64, 20.89], [0.0, 10.64, 22.11], [-4.24, 6.38, 22.11], [2.11, 8.51, 23.33], [-2.13, 4.27, 23.34], [-0.01, 6.38, 24.57], [-0.01, 2.14, 24.53], [2.11, 10.66, 25.79], [-2.12, 6.38, 25.83], [-0.02, 8.54, 27.0], [-4.26, 4.26, 27.0], [-2.11, 2.17, 28.24], [-0.0, 10.64, 29.28], [2.9, 9.37, 47.03], [-0.37, 3.15, 46.68], [-5.91, 10.01, 46.73], [-5.39, 8.94, 46.4], [-0.38, 3.15, 44.1], [0.55, 5.54, 43.72], [0.13, 2.13, 43.66], [-7.85, 9.62, 43.22], [-2.76, 3.7, 41.08], [-7.81, 9.48, 40.59], [1.1, 4.38, 40.59], [1.56, 3.35, 40.09], [-7.65, 9.26, 37.98], [-6.76, 11.64, 37.48], [-1.25, 4.83, 37.48], [-0.78, 3.8, 36.98], [2.63, 9.79, 34.86], [-0.72, 3.68, 34.45], [-6.22, 10.48, 34.41], [-5.71, 9.46, 33.96], [-0.7, 3.76, 31.88], [-5.75, 9.45, 31.35], [-0.22, 2.68, 31.57], [0.26, 1.59, 31.27], [-3.89, 5.96, 47.03], [-2.92, 8.26, 46.68], [0.03, 6.61, 46.73], [0.55, 5.54, 46.4], [-2.92, 8.26, 44.1], [-1.99, 10.64, 43.72], [-2.41, 7.24, 43.66], [-1.91, 6.21, 43.22], [-5.31, 8.81, 41.08], [-1.87, 6.08, 40.59], [-1.45, 9.49, 40.59], [-0.98, 8.46, 40.09], [-1.71, 5.86, 37.98], [-0.82, 8.23, 37.48], [-3.79, 9.94, 37.48], [-3.33, 8.91, 36.98], [-4.15, 6.38, 34.86], [-3.25, 8.77, 34.36], [-0.27, 7.08, 34.46], [0.25, 6.04, 34.06], [-3.27, 8.78, 31.74], [0.2, 6.09, 31.51], [-2.71, 7.76, 31.33], [-2.16, 6.74, 30.94], [-6.44, 11.07, 47.03], [-5.46, 13.37, 46.68], [-2.52, 11.71, 46.73], [-1.99, 10.64, 46.4], [-5.47, 13.37, 44.1], [-4.54, 15.75, 43.72], [-4.96, 12.34, 43.66], [-4.45, 11.32, 43.22], [0.63, 5.41, 41.08], [-4.42, 11.19, 40.59], [-3.99, 14.59, 40.59], [-3.53, 13.56, 40.09], [-4.26, 10.96, 37.98], [-3.37, 13.34, 37.48], [2.15, 6.53, 37.48], [2.61, 5.5, 36.98], [-6.73, 11.51, 34.86], [2.71, 5.35, 34.38], [-2.79, 12.17, 34.44], [-2.27, 11.14, 34.01], [2.67, 5.35, 31.67], [-2.28, 11.21, 31.4], [-5.26, 12.83, 31.3], [-4.7, 11.79, 30.97], [-0.5, 7.66, 47.03], [0.47, 9.96, 46.68], [3.42, 8.31, 46.73], [-4.54, 15.75, 46.4], [0.47, 9.96, 44.1], [-2.84, 3.84, 43.72], [0.98, 8.94, 43.66], [1.49, 7.91, 43.22], [-1.91, 10.51, 41.08], [1.52, 7.78, 40.59], [-2.3, 2.68, 40.59], [2.41, 10.16, 40.09], [1.68, 7.56, 37.98], [2.57, 9.94, 37.48], [-0.4, 11.64, 37.48], [0.06, 10.61, 36.98], [-0.78, 8.12, 34.86], [0.18, 10.46, 34.33], [3.14, 8.76, 34.43], [3.65, 7.73, 34.0], [0.16, 10.56, 31.46], [3.61, 7.76, 31.44], [0.69, 9.44, 31.49], [1.2, 8.34, 31.56], [-3.04, 12.77, 47.03], [-6.31, 6.56, 46.68], [-3.37, 4.9, 46.73], [-2.84, 3.84, 46.4], [-6.32, 6.56, 44.1], [-5.39, 8.94, 43.72], [-1.57, 14.05, 43.66], [-1.06, 13.02, 43.22], [-4.46, 15.62, 41.08], [-1.02, 12.89, 40.59], [-4.84, 7.78, 40.59], [-4.38, 6.76, 40.09], [-0.87, 12.67, 37.98], [-4.22, 6.53, 37.48], [-7.19, 8.23, 37.48], [-6.72, 7.21, 36.98], [-3.31, 13.2, 34.85], [-6.61, 7.06, 34.36], [-3.67, 5.36, 34.39], [-3.18, 4.33, 33.91], [-6.69, 7.12, 31.69], [-3.11, 4.42, 31.29], [-1.86, 14.57, 31.4], [-1.29, 13.53, 31.15]], "largest_force_eV_per_A": 0.128}, "run_times": ["structure search with the learned potential PET-MAD and D3 (228 atoms): 690 s on 16 vCPUs (AMD EPYC).", "r²SCAN+rVV10 potentials and edges of a bulk crystal in our DFT code, 2 runs (4 to 6 atoms): 8 s each on 16 vCPUs (AMD EPYC).", "HSE06 band edges of a bulk crystal in our DFT code, 2 runs (4 to 6 atoms): 6 to 10 s each on 16 vCPUs (AMD EPYC).", "r²SCAN+rVV10 relaxation of a slab in our DFT code, 3 runs (108 to 228 atoms): 82 to 2,370 s each on 16 vCPUs (AMD EPYC).", "r²SCAN+rVV10 single point of a slab in our DFT code, 3 runs (108 to 228 atoms): 77 to 613 s each on 16 vCPUs (AMD EPYC)."]}